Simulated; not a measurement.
{"formula": "Zr3AgGa3", "space_group": "C2/m", "property": "Bader charges", "method": {"name": "r²SCAN, with Bader's analysis of the density", "program": "our DFT code", "known_error": "In our tests on over 100 crystals, our DFT code's and VASP's mean charges of an element differed by 0.01 e in the median, and by about 0.3 e at most, in perchlorates, where our DFT code's match a calculation with all the electrons."}, "notes": ["Sites are numbered by element in the order of the structure's list, and are given only where an element's atoms differ by 0.05 e or more.", "A Bader charge is not an oxidation state: in a salt it's usually smaller, and in an alloy it also counts how the atoms share the space.", "Our own script averages the atoms' charges, and gives any maximum of the density on a bond between two like atoms of a non-metal or metalloid to those atoms.", "Electrons between the atoms, as in an electride, count as an atom's unless the density has a maximum there."], "structure": {"cell": {"a": 10.434, "b": 4.058, "c": 13.275, "beta": 109.57}, "sites": [["Zr", "4i", 0.0146, 0, 0.3693], ["Zr", "4i", 0.1102, 0, 0.922], ["Zr", "4i", 0.2383, 0, 0.221], ["Ag", "4i", 0.2671, 0, 0.6013], ["Ga", "4i", 0.3799, 0, 0.4488], ["Ga", "4i", 0.3856, 0, 0.9272], ["Ga", "4i", 0.4811, 0, 0.775]], "relaxed_in": "r²SCAN", "starting_structure": "a guess, made by putting other elements into a known structure and scaling its cell"}, "values": {"mean_charges_e": {"Zr": 1.37, "Ag": -0.88, "Ga": -1.08}, "charges_of_unlike_sites_e": {"Zr1": 1.43, "Zr2": 1.34, "Zr3": 1.35, "Ga1": -0.58, "Ga2": -1.38, "Ga3": -1.27}, "mean_basin_volumes_Å3": {"Zr": 16.6, "Ag": 20.4, "Ga": 20.7}}, "ground_state": {"method": "r²SCAN", "program": "our DFT code", "energy_above_hull_meV_per_atom": 77, "magnetic_order": "none"}, "run_times": {"this_property": ["Our DFT code, r²SCAN single point with Bader charges (14 atoms, 400 k-points): 21 s on 16 vCPUs (AMD EPYC)."]}}